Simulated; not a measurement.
{"material": "amorphous Si₆₃Y₁₉Mg₁₈ oxynitride with 36% N", "family": "silicate, aluminate and oxynitride glasses", "design": {"Al": 0, "Mg": 18, "Sr": 0, "La": 0, "Y": 19, "Sc": 0, "Ta": 0, "Ti": 0, "nitrogen": 36}, "nominal_atomic_percent": {"Si": 25.59, "Y": 7.72, "Mg": 7.31, "O": 38.0, "N": 21.38}, "method": "One small cell of this glass, which a learned potential quenched from the melt. r²SCAN in the DFT code relaxed the atoms without spin, in a cell whose volume the potential had set, and HSE06 was run on the result. A gap lies between a cell's highest filled and lowest empty levels at Γ, so tail and defect states count. The formation energy is from the elements' crystals and O₂ and N₂ molecules, with no correction. The quench is many orders of magnitude faster than any real melt's, and the glass has no hydrogen or pores, so a deposited film may be denser or lighter. This composition may crystallise, unmix or lose nitrogen when it is really melted.", "check_against_measurements": "None of these values has been checked against measurements.", "atoms_in_the_cell": {"Mg": 5, "N": 17, "O": 30, "Si": 20, "Y": 7}, "shows_crystalline_order": false, "formation_energy_ev_per_atom": -2.396, "r2scan_gap_ev": 3.731, "hse06_gap_ev": 4.659, "relaxation": {"converged": true, "steps": 5, "energy_change_ev": -0.098, "largest_force_left_ev_per_angstrom": 0.053}, "structure_from_the_learned_potential": {"cubic_cell_side_angstrom": 9.985, "positions_angstrom": {"Mg": [[8.747, 1.05, 1.515], [1.369, 9.653, 7.907], [6.811, 6.041, 3.314], [7.105, 2.701, 7.134], [0.455, 8.76, 3.04]], "N": [[8.503, 9.57, 2.861], [7.738, 1.184, 8.258], [0.514, 5.033, 0.341], [2.535, 6.276, 9.867], [7.654, 4.327, 1.192], [5.089, 5.617, 0.722], [8.789, 3.299, 6.122], [0.023, 0.525, 9.922], [8.921, 6.186, 6.285], [4.392, 8.344, 5.926], [4.098, 8.113, 1.371], [7.284, 2.096, 3.336], [7.563, 6.175, 8.952], [2.606, 5.291, 2.446], [9.517, 2.92, 2.022], [6.677, 7.849, 6.741], [1.641, 7.468, 5.831]], "O": [[2.1, 2.196, 1.168], [5.38, 3.448, 8.384], [0.588, 7.258, 1.8], [1.842, 9.718, 1.743], [4.467, 3.283, 1.925], [5.395, 2.811, 6.004], [8.177, 4.722, 3.889], [7.311, 6.904, 1.513], [4.37, 0.335, 2.797], [0.191, 8.01, 8.063], [3.719, 4.783, 6.609], [2.634, 0.603, 9.206], [5.385, 9.83, 8.114], [6.446, 5.132, 6.646], [2.573, 8.693, 3.822], [1.106, 5.503, 7.602], [8.782, 0.657, 5.358], [2.438, 3.559, 8.674], [4.628, 7.38, 8.657], [9.315, 3.078, 9.2], [0.325, 1.425, 7.375], [6.377, 0.072, 4.772], [0.972, 2.034, 4.95], [2.453, 0.138, 6.279], [6.27, 7.743, 3.869], [3.179, 3.2, 4.523], [0.723, 4.804, 4.692], [7.349, 9.064, 9.911], [5.863, 1.033, 0.408], [5.031, 5.227, 3.551]], "Si": [[8.057, 3.476, 2.73], [9.655, 1.909, 5.868], [4.08, 6.936, 0.153], [6.611, 0.322, 9.121], [6.004, 8.487, 5.247], [2.747, 8.713, 5.52], [1.569, 6.05, 1.311], [9.286, 1.522, 8.726], [7.437, 6.346, 7.247], [1.619, 0.814, 0.486], [1.73, 4.986, 9.004], [3.3, 9.179, 2.377], [5.15, 4.171, 6.94], [9.19, 4.731, 5.328], [9.271, 3.894, 0.613], [4.292, 4.899, 2.129], [5.189, 8.331, 7.501], [7.823, 0.596, 4.041], [0.465, 6.861, 6.899], [6.832, 5.695, 0.438]], "Y": [[2.597, 2.462, 6.49], [5.04, 2.197, 3.846], [6.253, 8.958, 1.911], [2.857, 5.648, 4.811], [9.045, 7.67, 0.012], [4.116, 2.407, 9.911], [1.541, 3.186, 3.085]]}}, "structure_relaxed_by_dft": {"cubic_cell_side_angstrom": 9.985, "positions_angstrom": {"Mg": [[8.8, 1.074, 1.566], [1.342, 9.642, 7.902], [6.817, 6.049, 3.306], [7.121, 2.693, 7.138], [0.446, 8.714, 3.067]], "N": [[8.534, 9.584, 2.88], [7.734, 1.173, 8.275], [0.51, 5.044, 0.321], [2.519, 6.302, 9.839], [7.645, 4.332, 1.198], [5.078, 5.619, 0.702], [8.794, 3.316, 6.113], [0.016, 0.505, 9.939], [8.919, 6.191, 6.274], [4.394, 8.379, 5.932], [4.099, 8.136, 1.355], [7.305, 2.095, 3.337], [7.569, 6.179, 8.949], [2.625, 5.282, 2.419], [9.531, 2.951, 2.042], [6.675, 7.848, 6.743], [1.648, 7.469, 5.849]], "O": [[2.125, 2.167, 1.154], [5.375, 3.429, 8.356], [0.594, 7.243, 1.804], [1.83, 9.718, 1.765], [4.472, 3.269, 1.916], [5.447, 2.834, 5.967], [8.186, 4.736, 3.887], [7.293, 6.91, 1.51], [4.361, 0.327, 2.82], [0.164, 7.992, 8.071], [3.718, 4.767, 6.588], [2.619, 0.555, 9.207], [5.381, 9.829, 8.13], [6.438, 5.143, 6.656], [2.591, 8.666, 3.827], [1.095, 5.502, 7.582], [8.781, 0.658, 5.391], [2.442, 3.573, 8.665], [4.62, 7.378, 8.647], [9.292, 3.069, 9.225], [0.315, 1.43, 7.397], [6.397, 0.055, 4.761], [0.968, 2.047, 4.965], [2.432, 0.14, 6.279], [6.22, 7.727, 3.868], [3.191, 3.193, 4.533], [0.729, 4.805, 4.674], [7.315, 9.052, 9.927], [5.856, 1.026, 0.414], [5.055, 5.186, 3.524]], "Si": [[8.062, 3.484, 2.733], [9.649, 1.92, 5.89], [4.067, 6.944, 0.144], [6.606, 0.314, 9.134], [6.004, 8.478, 5.244], [2.74, 8.72, 5.524], [1.571, 6.044, 1.288], [9.278, 1.512, 8.753], [7.433, 6.348, 7.245], [1.62, 0.792, 0.479], [1.719, 4.996, 8.984], [3.294, 9.18, 2.376], [5.153, 4.162, 6.92], [9.2, 4.74, 5.317], [9.268, 3.91, 0.621], [4.307, 4.889, 2.105], [5.191, 8.338, 7.506], [7.842, 0.599, 4.061], [0.459, 6.863, 6.902], [6.823, 5.698, 0.435]], "Y": [[2.564, 2.496, 6.487], [5.056, 2.221, 3.843], [6.24, 8.997, 1.916], [2.866, 5.645, 4.794], [9.026, 7.703, 0.029], [4.128, 2.398, 9.909], [1.582, 3.177, 3.063]]}}, "run_times": ["a learned potential's quench at 7 K/ps in LAMMPS, 4 melts to a run, 4 runs (399 to 401 atoms): 4,289 to 5,832 s each on 4 vCPUs (AMD EPYC).", "a learned potential's quench of 6 small cells in LAMMPS (81 atoms): 227 s on 4 vCPUs (Intel Xeon).", "r²SCAN relaxation, 6 runs (79 to 81 atoms): 38 to 175 s each on 16 vCPUs (Intel Xeon).", "r²SCAN single point, 6 runs (79 to 81 atoms): 6 to 12 s each on 16 vCPUs (AMD EPYC, Intel Xeon).", "HSE06 single point, 6 runs (79 to 81 atoms): 14 to 34 s each on 16 vCPUs (AMD EPYC, Intel Xeon)."]}